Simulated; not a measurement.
{"series": "Diffusion of Pt along the Σ3 (111)[1-10] symmetric tilt boundary of metals", "what_changes": "the host", "about": "These values are gathered from the members' own records, and the series may have further members that aren't given here. A pair of members is compared in the methods that have both. The methods disagree on it if two put it in opposite orders, each by more than any stated margin, and it's otherwise too close to tell if one is within that margin. Signs are counted likewise. A percentage is null where the mean size is within the margin. Agreement between methods doesn't show that they're right.", "quantities": [{"quantity": "activation energy in the easiest direction, in eV", "methods_and_checks": ["r²SCAN forms and saddles in the DFT code, from a learned potential's search, with the other methods as single points on those structures, scaled to their own lattices. They're at 0 K, with one defect in a small periodic cell. Each activation energy counts from the lowest state in its own cell, so a boundary that binds the mover can have a higher one than the crystal and still carry more. H, B, C, N and O were made to travel only as interstitials. This sort missed its lab check, of activation energies in metals. Differences between guests in one metal were off by 0.41 eV, or 148% of their measured size. Differences between metals' self-diffusion were off by 0.50 eV, or 54% of their measured size. Most guests' measurements are of the triple product, which includes segregation, and were compared with the route's top over the guest in the perfect crystal. The median of three of our higher-energy boundaries stood for a polycrystal. Each was taken in its easiest direction, though a real polycrystal needs the harder ones too."], "members": [{"member": "Cu (fcc)", "r²SCAN": 2.23, "PBEsol": 2.35, "RPBE": 1.99}, {"member": "Mo (bcc)", "r²SCAN": 1.94, "PBEsol": 2.03, "RPBE": 1.82}], "agreement": {"margin": 0.05, "all methods": {"on_each_member's_sign": {"agree": 2, "disagree": 0}, "on_each_pair's_order": {"agree": 1, "disagree": 0}}, "PBEsol against r²SCAN": {"on_each_member's_sign": {"agree": 2, "disagree": 0}, "on_each_pair's_order": {"agree": 1, "disagree": 0}, "mean_difference": 0.105, "mean_absolute_difference_as_percent_of_the_mean_size": 5.0, "mean_absolute_difference_in_changes_between_members_as_percent_of_their_mean_size": 10.3}, "RPBE against r²SCAN": {"on_each_member's_sign": {"agree": 2, "disagree": 0}, "on_each_pair's_order": {"agree": 1, "disagree": 0}, "mean_difference": -0.18, "mean_absolute_difference_as_percent_of_the_mean_size": 8.6, "mean_absolute_difference_in_changes_between_members_as_percent_of_their_mean_size": 41.4}}}, {"quantity": "segregation energy of the lowest state, in eV (negative where it's bound)", "methods_and_checks": ["r²SCAN forms and saddles in the DFT code, from a learned potential's search, with the other methods as single points on those structures, scaled to their own lattices. They're at 0 K, with one defect in a small periodic cell. Each activation energy counts from the lowest state in its own cell, so a boundary that binds the mover can have a higher one than the crystal and still carry more. H, B, C, N and O were made to travel only as interstitials. This sort missed its lab check, of activation energies in metals. Differences between guests in one metal were off by 0.41 eV, or 148% of their measured size. Differences between metals' self-diffusion were off by 0.50 eV, or 54% of their measured size. Most guests' measurements are of the triple product, which includes segregation, and were compared with the route's top over the guest in the perfect crystal. The median of three of our higher-energy boundaries stood for a polycrystal. Each was taken in its easiest direction, though a real polycrystal needs the harder ones too."], "members": [{"member": "Cu (fcc)", "r²SCAN": 0.01, "PBEsol": 0.02, "RPBE": 0.01}, {"member": "Mo (bcc)", "r²SCAN": -1.46, "PBEsol": -1.34, "RPBE": -1.33}], "agreement": {"margin": 0.05, "all methods": {"on_each_member's_sign": {"agree": 1, "disagree": 0, "too_close_to_tell": 1}, "on_each_pair's_order": {"agree": 1, "disagree": 0}}, "PBEsol against r²SCAN": {"on_each_member's_sign": {"agree": 1, "disagree": 0, "too_close_to_tell": 1}, "on_each_pair's_order": {"agree": 1, "disagree": 0}, "mean_difference": 0.065, "mean_absolute_difference_as_percent_of_the_mean_size": 8.8, "mean_absolute_difference_in_changes_between_members_as_percent_of_their_mean_size": 7.5}, "RPBE against r²SCAN": {"on_each_member's_sign": {"agree": 1, "disagree": 0, "too_close_to_tell": 1}, "on_each_pair's_order": {"agree": 1, "disagree": 0}, "mean_difference": 0.065, "mean_absolute_difference_as_percent_of_the_mean_size": 8.8, "mean_absolute_difference_in_changes_between_members_as_percent_of_their_mean_size": 8.8}}}, {"quantity": "activation energy in the easiest direction less the perfect crystal's, in eV", "methods_and_checks": ["r²SCAN forms and saddles in the DFT code, from a learned potential's search, with the other methods as single points on those structures, scaled to their own lattices. They're at 0 K, with one defect in a small periodic cell. Each activation energy counts from the lowest state in its own cell, so a boundary that binds the mover can have a higher one than the crystal and still carry more. H, B, C, N and O were made to travel only as interstitials. This sort missed its lab check, of activation energies in metals. Differences between guests in one metal were off by 0.41 eV, or 148% of their measured size. Differences between metals' self-diffusion were off by 0.50 eV, or 54% of their measured size. Most guests' measurements are of the triple product, which includes segregation, and were compared with the route's top over the guest in the perfect crystal. The median of three of our higher-energy boundaries stood for a polycrystal. Each was taken in its easiest direction, though a real polycrystal needs the harder ones too."], "members": [{"member": "Cu (fcc)", "r²SCAN": -0.08, "PBEsol": -0.08, "RPBE": -0.06}, {"member": "Mo (bcc)", "r²SCAN": -1.91, "PBEsol": -1.64, "RPBE": -1.61}], "agreement": {"margin": 0.05, "all methods": {"on_each_member's_sign": {"agree": 2, "disagree": 0}, "on_each_pair's_order": {"agree": 1, "disagree": 0}}, "PBEsol against r²SCAN": {"on_each_member's_sign": {"agree": 2, "disagree": 0}, "on_each_pair's_order": {"agree": 1, "disagree": 0}, "mean_difference": 0.135, "mean_absolute_difference_as_percent_of_the_mean_size": 13.6, "mean_absolute_difference_in_changes_between_members_as_percent_of_their_mean_size": 14.8}, "RPBE against r²SCAN": {"on_each_member's_sign": {"agree": 2, "disagree": 0}, "on_each_pair's_order": {"agree": 1, "disagree": 0}, "mean_difference": 0.16, "mean_absolute_difference_as_percent_of_the_mean_size": 16.1, "mean_absolute_difference_in_changes_between_members_as_percent_of_their_mean_size": 15.3}}}, {"quantity": "activation energy of that mover's dilute flux in the easiest direction less the perfect crystal's, in eV (with the segregation energy counted)", "methods_and_checks": ["r²SCAN forms and saddles in the DFT code, from a learned potential's search, with the other methods as single points on those structures, scaled to their own lattices. They're at 0 K, with one defect in a small periodic cell. Each activation energy counts from the lowest state in its own cell, so a boundary that binds the mover can have a higher one than the crystal and still carry more. H, B, C, N and O were made to travel only as interstitials. This sort missed its lab check, of activation energies in metals. Differences between guests in one metal were off by 0.41 eV, or 148% of their measured size. Differences between metals' self-diffusion were off by 0.50 eV, or 54% of their measured size. Most guests' measurements are of the triple product, which includes segregation, and were compared with the route's top over the guest in the perfect crystal. The median of three of our higher-energy boundaries stood for a polycrystal. Each was taken in its easiest direction, though a real polycrystal needs the harder ones too."], "members": [{"member": "Cu (fcc)", "r²SCAN": -0.06, "PBEsol": -0.06, "RPBE": -0.06}, {"member": "Mo (bcc)", "r²SCAN": -3.37, "PBEsol": -2.98, "RPBE": -2.94}], "agreement": {"margin": 0.05, "all methods": {"on_each_member's_sign": {"agree": 2, "disagree": 0}, "on_each_pair's_order": {"agree": 1, "disagree": 0}}, "PBEsol against r²SCAN": {"on_each_member's_sign": {"agree": 2, "disagree": 0}, "on_each_pair's_order": {"agree": 1, "disagree": 0}, "mean_difference": 0.195, "mean_absolute_difference_as_percent_of_the_mean_size": 11.4, "mean_absolute_difference_in_changes_between_members_as_percent_of_their_mean_size": 11.8}, "RPBE against r²SCAN": {"on_each_member's_sign": {"agree": 2, "disagree": 0}, "on_each_pair's_order": {"agree": 1, "disagree": 0}, "mean_difference": 0.215, "mean_absolute_difference_as_percent_of_the_mean_size": 12.5, "mean_absolute_difference_in_changes_between_members_as_percent_of_their_mean_size": 13.0}}}]}